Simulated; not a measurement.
{"material": "Pm-3m ScRh₃(100) on P4/nmm BiOCl(001)", "family": "metals on semiconductors and insulators", "design": {"substrate": "BiOCl", "film": "ScRh3", "fit": 1}, "method": "One abrupt interface between two stoichiometric slabs in vacuum, at 0 K, with the film strained to the substrate. Indices are on the axes of each space group's standard setting. Each crystal was relaxed beforehand in r²SCAN+rVV10 in VASP. The learned potential PET-MAD ranked its faces and endings, and with D3 chose the arrangement, and but for magnetic metals and some other magnets set the film's thinning and inner displacements and each slab's far face, which DFT holds as they are. r²SCAN+rVV10 in our DFT code (PAW, 480 eV, dipole correction) relaxed up to 6 Å on each side of the interface, and the same atoms of each slab alone, for up to three pairs of endings. The values are those of the pair with the highest work of separation less the cost of its two cuts, which is the potential's less what the bare slabs gain in DFT. Band edges are those of the unstrained bulk crystals in HSE06, plus any spin–orbit shift, lined up by the atoms' potentials in each slab's middle, and followed to the interface along any field there. The spin–orbit shifts of BiOCl are HSE06's own, on that build. They're how far the whole zone's edges move, against the mean potential, when the coupling is turned on.", "check_against_measurements": {"summary": "The barriers were compared with published measurements on 249 pairs, whatever face was measured and with a pair's two barriers related by its measured gap, and were 0.45 eV off for electrons and 0.53 for holes (root mean square), with the largest misses on wide gaps. Their differences between two substrates under one metal beat predicting none, though for electrons only narrowly without the gaps of over 5 eV, but those between two metals on one substrate didn't: they were 0.44 eV off against 0.38, though 70% of those measured at 0.2 eV or more had the right sign. The works were compared with those of 62 pairs, mostly from liquid drops on ceramics or glass and then raised by 28% (the median by which the solid metals' calculated surface energies exceed their liquids' measured surface tensions), and were 0.76 J/m² too high on average, most of all on nitrides, SiC and diamond, and their differences were worse than predicting none (1.04 against 0.54 J/m²). The dipole is unchecked. Where two metals' barriers were calculated to differ by 0.65 eV or more, the measured difference was typically a third of that, so a ranking of metals is the calculation's, and may not hold in real contacts. The 25 electron barriers that were calculated at 0.6 eV or less, with 1.5 eV or more for holes, were 0.5 eV too low on average. About a fifth of the library was added after this comparison: most of its magnets, ordered alloys and semimetals, every crystal of over 24 atoms, and those with Pr, Nd or a noble gas. Eleven electron barriers with those metals, seven of them Cr's, were then 0.77 eV off, or 0.43 without Cr on BN, which was 2.2 eV too low. Three more were stopped unfinished.", "properties": {"electron barrier": {"bar": "missed, with an error in a change of substrate of 0.63 eV, against a bar of 0.40 and 1.31 for predicting no change", "least_change_taken_as_resolved": "0.65 eV"}, "hole barrier": {"bar": "missed, with an error in a change of substrate of 0.80 eV, against a bar of 0.40 and 1.71 for predicting no change", "least_change_taken_as_resolved": "0.8 eV"}}, "failed": {"a barrier's change between two metals on one substrate": "an error of 0.44 eV, against a bar of 0.40 and 0.38 for predicting no change", "work of separation": "an error in a change of 1.04 J/m², against a bar of 0.45 and 0.54 for predicting no change"}}, "known_limit": "Against measurements of liquid metals on crystals with a gap, this method's works of separation did worse than predicting no change. They are those of ideal, clean faces, and can be many times the measured ones, above all on diamond, SiC and nitrides.", "warnings": ["Nothing tests how far the two crystals would react in time, or whether this interface could be grown. Other faces, endings or oxygen contents can give very different values."], "caution": "Some of these results are doubtful; see the notes after them.", "substrate": {"formula": "BiOCl", "space_group": "P4/nmm", "lattice_lengths_A": [3.893, 3.893, 7.352], "face": "(001)", "cells_in_the_ending": 1, "outer_planes_before_relaxing": "Cl, Bi at 1.3 Å, O₂ at 2.6 Å", "on_the_relaxed_bare_face": "each element's outermost atom lies at a depth of 0.0 Å for Cl, 1.4 Å for Bi and 2.6 Å for O", "hse06_gap_eV": 3.24, "r2scan_rvv10_gap_without_spin_orbit_coupling_eV": 3.0, "spin_orbit_coupling_included": true, "bare_ionisation_energy_eV": 8.23, "bare_electron_affinity_eV": 4.98}, "film": {"formula": "ScRh3", "space_group": "Pm-3m", "lattice_lengths_A": [3.891, 3.891, 3.891], "face": "(100)", "cells_in_the_ending": 1, "outer_planes_before_relaxing": "Rh₂, ScRh at 1.9 Å", "on_the_relaxed_bare_face": "each element's outermost atom lies at a depth of 0.0 Å for Rh and 1.8 Å for Sc", "note": "The lattice lengths are the unstrained crystal's, and the bare levels the strained film's.", "bare_work_function_eV": 4.92}, "fit": "1 cell of ScRh₃(100) on 1 of BiOCl(001), with [001] along [100], in 15.2 Å² and 30 atoms; the film is strained by +0.1% and +0.1% in the plane and +0.0% along its normal", "values": {"electron_barrier_eV": null, "hole_barrier_eV": null, "work_of_separation_J_per_m2": 0.88, "shortest_distance_across_A": 2.44, "interface_dipole_eV": null}, "standard_errors": {"work_of_separation_J_per_m2": 0.03, "electron_barrier_eV": null, "hole_barrier_eV": null, "interface_dipole_eV": null, "shortest_distance_across_A": 0.06}, "definitions": {"electron_barrier_eV": "The substrate's conduction edge less the Fermi level.", "hole_barrier_eV": "The Fermi level less the substrate's valence edge.", "work_of_separation_J_per_m2": "The energy to part the interface into two relaxed slabs, with the film still strained.", "shortest_distance_across_A": "The shortest distance between an atom of the substrate and one of the film.", "interface_dipole_eV": "How far joining raises the film's levels against the substrate's, from where a common vacuum level puts them.", "standard_errors": "Rough allowances for tied endings, a field in a slab, charge in r²SCAN's bands or a semimetal's gap on the k-mesh. They aren't statistical, and leave out the method's own error."}, "search": ["the learned potential PET-MAD, with D3's dispersion, relaxed 32 placings of 2 pairs of endings, and has a work of separation of 1.08 J/m² for this one", "BiOCl ends, before relaxing and in one cell of its face, in Cl, Bi at 1.3 Å, O₂ at 2.6 Å", "ScRh₃ ends, before relaxing and in one cell of its face, in Rh₂, ScRh at 1.9 Å"], "other_endings": null, "bonding": "shortest distance across 2.44 Å (Rh–Cl, the film's atom first); contacts within 1.17 times their covalent radii and 0.7 Å of both atoms' shortest: Rh–Cl 13.2 per nm² at 2.44 Å", "structure": {"cell_A": [[3.893, 0.0, 0.0], [0.0, 3.893, 0.0], [0.0, 0.0, 44.8]], "symbols": "Cl Bi O O Bi Cl Cl Bi O O Bi Cl Cl Bi O O Bi Cl Sc Rh Rh Rh Sc Rh Rh Rh Sc Rh Rh Rh", "substrate_atoms": 18, "positions_from_the_learned_potential_A": [[1.95, 0.0, 6.68], [3.89, 1.95, 8.06], [3.89, 0.0, 9.31], [1.94, 1.95, 9.31], [1.94, 0.0, 10.56], [0.0, 1.95, 11.9], [1.95, 0.0, 14.07], [0.0, 1.95, 15.4], [0.0, 0.0, 16.66], [1.95, 1.95, 16.66], [1.95, 0.0, 17.92], [0.0, 1.95, 19.25], [1.95, 0.0, 21.43], [3.89, 1.95, 22.67], [3.89, 0.0, 23.96], [1.95, 1.95, 23.96], [1.94, 3.89, 25.16], [0.01, 1.96, 26.54], [1.2, 3.14, 38.12], [3.15, 1.19, 38.09], [3.14, 3.14, 36.21], [1.2, 1.19, 36.21], [1.2, 3.14, 34.27], [3.14, 1.19, 34.28], [3.14, 3.13, 32.33], [1.2, 1.19, 32.33], [1.17, 3.12, 30.41], [3.11, 1.15, 30.38], [3.13, 3.17, 28.52], [1.23, 1.18, 28.52]], "relaxed_positions_A": [[1.95, 0.0, 6.68], [3.89, 1.95, 8.06], [3.89, 0.0, 9.31], [1.94, 1.95, 9.31], [1.94, 0.0, 10.56], [0.0, 1.95, 11.9], [1.95, 0.0, 14.07], [0.0, 1.95, 15.4], [0.0, 0.0, 16.66], [1.95, 1.95, 16.66], [1.95, 0.0, 17.92], [0.0, 1.95, 19.25], [1.95, 0.0, 21.43], [3.9, 1.95, 22.75], [3.9, 0.01, 24.01], [1.95, 1.95, 24.01], [1.96, 3.9, 25.26], [0.02, 1.96, 26.58], [1.18, 3.12, 38.12], [3.13, 1.18, 38.09], [3.13, 3.12, 36.21], [1.18, 1.18, 36.21], [1.18, 3.13, 34.27], [3.13, 1.18, 34.28], [3.12, 3.11, 32.34], [1.17, 1.17, 32.34], [1.14, 3.08, 30.4], [3.09, 1.14, 30.44], [3.1, 3.22, 28.51], [1.28, 1.16, 28.51]], "largest_force_eV_per_A": 0.071}, "notes_on_the_results": {"warnings": ["The Fermi level has reached r²SCAN's own conduction band, whose carriers hold it back, so the barriers are less sure. The edges are read just behind the relaxed atoms.", "The comparison with measurements had no search of the whole zone, and took every spin–orbit shift from r²SCAN, so it doesn't test how the edges of BiOCl are found here.", "Another pair of endings ties with the first, in this ranking or in the potential's alone, so its values could have come first."], "why_null": "Values of electron_barrier_eV, hole_barrier_eV, interface_dipole_eV and other_endings that aren't known to be sound are left out."}, "run_times": ["structure search with the learned potential PET-MAD and D3 (30 atoms): 78 s on 16 vCPUs (AMD EPYC).", "r²SCAN+rVV10 potentials and edges of a bulk crystal in our DFT code (6 atoms): 4 s on 16 vCPUs (AMD EPYC).", "HSE06 band edges of a bulk crystal in our DFT code (6 atoms): 6 s on 16 vCPUs (AMD EPYC).", "r²SCAN+rVV10 relaxation of a slab in our DFT code, 5 runs (12 to 30 atoms): 14 to 77 s each on 16 vCPUs (AMD EPYC, Intel Xeon).", "r²SCAN+rVV10 single point of a slab in our DFT code, 5 runs (12 to 30 atoms): 16 to 112 s each on 16 vCPUs (Intel Xeon).", "HSE06 band edges of BiOCl, at listed points and over the zone, in our DFT code (6 atoms): 12 s on 16 vCPUs (AMD EPYC).", "HSE06 band edges of BiOCl over the zone, without and with spin–orbit coupling, each started from r²SCAN, in our DFT code (6 atoms): 32 s on 16 vCPUs (Intel Xeon)."]}